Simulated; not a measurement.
{"formula": "SrInAsO", "space_group": "P6_3mc", "property": "elastic stiffness", "method": {"name": "r²SCAN, from the stresses under strains of about 1% with the atoms relaxed, at 0 K", "program": "dft", "known_error": "In our tests of r²SCAN on semiconductors and insulators without moments, the bulk modulus was typically 6% from the measured one (167 crystals), and the shear modulus 4%, mostly too high (57)."}, "notes": ["The constants are the independent ones, in Voigt's notation, with x along a and y in the plane of a and b.", "The first three moduli are a polycrystal's, as Hill's means of Reuss's and Voigt's bounds, and they give the sound speeds and the Debye temperature. The hydrostatic bulk modulus is a single crystal's, in the limit of zero pressure. The minimum conductivity is Cahill's estimate of what vibrations alone would carry in the same solid fully disordered, at high temperature, and isn't the crystal's.", "An elastically stable crystal can still have unstable vibrations.", "The remaining notes are on the crystal's structure and ground state.", "The gap of an oxide of Zn, Cd, In or tetravalent Sn in r²SCAN is often half the real one."], "values": {"bulk_modulus_GPa": 57.5, "shear_modulus_GPa": 31.2, "young_modulus_GPa": 79.2, "poisson_ratio": 0.27, "elastically_stable": true, "elastic_constants_GPa": {"C11": 114, "C12": 44.7, "C13": 33.7, "C33": 77.3, "C44": 28.9}, "density_g_per_cm3": 5.25, "hydrostatic_bulk_modulus_GPa": 56.1, "bulk_modulus_bounds_GPa": [56.1, 58.9], "shear_modulus_bounds_GPa": [30.9, 31.4], "universal_anisotropy_index": 0.14, "bulk_over_shear_modulus": 1.85, "young_moduli_along_x_y_z_GPa": [90.6, 90.6, 63.0], "linear_compressibilities_along_x_y_z_per_TPa": [4.35, 4.35, 9.14], "longitudinal_sound_speed_km_per_s": 4.34, "transverse_sound_speed_km_per_s": 2.44, "mean_sound_speed_km_per_s": 2.71, "debye_temperature_K": 283, "minimum_lattice_thermal_conductivity_W_per_m_K": 0.63}, "structure": {"cell": {"a": 4.184, "c": 12.24}, "sites": [["Sr", "2b", "1/3", "2/3", 0], ["In", "2a", 0, 0, 0.224], ["As", "2b", "1/3", "2/3", 0.3059], ["O", "2a", 0, 0, 0.0539]], "relaxed_in": "r²SCAN", "starting_structure": "a guess, made by putting other elements into another crystal's structure, and relaxing or resizing it with learned potentials"}, "ground_state": {"method": "r²SCAN", "program": "dft", "energy_above_hull_meV_per_atom": 1, "magnetic_order": "none"}, "run_times": {"this_property": ["r²SCAN relaxation in a fixed cell for the elastic constants, 3 runs (8 atoms, 147 k-points): from 14 s (3 steps) to 25 s (5 steps) on 4 vCPUs (AMD EPYC), summing to 63 s.", "r²SCAN relaxation in a fixed cell for the elastic constants, 2 runs (8 atoms, 147 k-points, 4 steps): 13 to 14 s each on 16 vCPUs (AMD EPYC).", "Together these used 11 vCPU-minutes."]}}